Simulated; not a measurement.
{"material": "Fm-3m Mg₂Sn(111) on R-3m RbHoS₂(0001)", "family": "junctions of semiconductors and insulators", "design": {"substrate": "RbHoS2", "film": "Mg2Sn", "fit": 1}, "method": "One abrupt interface between two stoichiometric slabs in vacuum, at 0 K, with the film strained to the substrate. Indices are on the axes of each space group's standard setting. Each crystal was relaxed beforehand in r²SCAN+rVV10 in VASP. The learned potential PET-MAD ranked its faces and endings, and with D3 chose the arrangement, and but for magnetic metals and some other magnets set the film's thinning and inner displacements and each slab's far face, which DFT holds as they are. r²SCAN+rVV10 in our DFT code (PAW, 480 eV, dipole correction) relaxed up to 6 Å on each side of the interface, and the same atoms of each slab alone, for up to three pairs of endings. The values are those of the pair with the highest work of separation less the cost of its two cuts, which is the potential's less what the bare slabs gain in DFT. Band edges are those of the unstrained bulk crystals in HSE06, plus any spin–orbit shift from r²SCAN in VASP, lined up by the atoms' potentials in each slab's middle, and followed to the interface along any field there.", "check_against_measurements": {"summary": "The valence offsets were compared with published measurements on 103 pairs, whatever face was measured, and the conduction offsets on 40, many of them derived from measured gaps. They were 0.91 and 0.93 eV off (root mean square). Half of the valence offsets were within 0.38 eV, but 19 missed by over 1 eV, and the worst by 3.9 eV. Sorted afterwards, those with a face that is said to be made neutral by a partly filled plane, or with a warning of a field, did no better than predicting no change, and those with a gap of over 6 eV were about 1.2 eV off. The work and the dipole are unchecked. About a fifth of the library was added after this comparison: most of its magnets, ordered alloys and semimetals, every crystal of over 24 atoms, and those with Pr, Nd or a noble gas.", "properties": {"valence offset": {"bar": "missed, with a mean error in a change of 0.92 eV, against a bar of 0.35 and 1.76 for predicting no change", "least_change_taken_as_resolved": "0.95 eV"}, "conduction offset": {"bar": "missed, with a mean error in a change of 0.70 eV, against a bar of 0.35 and 1.42 for predicting no change", "least_change_taken_as_resolved": "0.95 eV"}}}, "known_limit": "Where our DFT code holds a lanthanide's 4f shell in the core, it uses pslibrary's PAW files with an added f projector. That projector was set by agreement with VASP, so a repeat in VASP isn't wholly independent. Our DFT code often warns that a k-mesh, which is shifted off Γ, lacks the crystal's symmetry. For 107 bulk crystals with that warning, the HSE06 gaps were within 0.1 eV of VASP's. Its effect on the slabs is untested.", "warnings": ["The 4f electrons of Ho are held in the core, as for a trivalent atom, by pslibrary's PAW files with an added f projector that was set by agreement with VASP.", "Nothing tests how far the two crystals would react in time, or whether this interface could be grown. Other faces, endings or oxygen contents can give very different values."], "caution": "Some of these results are doubtful; see the notes after them.", "substrate": {"formula": "RbHoS2", "space_group": "R-3m", "lattice_lengths_A": [4.022, 4.022, 22.815], "face": "(0001)", "cells_in_the_ending": 2, "outer_planes_before_relaxing": "Rb, S₂ at 2.3 Å", "on_the_relaxed_bare_face": "each element's outermost atom lies at a depth of 0.0 Å for Rb, 2.0 Å for S and 3.5 Å for Ho", "hse06_gap_eV": 3.16, "r2scan_rvv10_gap_without_spin_orbit_coupling_eV": 2.62, "spin_orbit_coupling_included": true, "bare_ionisation_energy_eV": 2.09, "bare_electron_affinity_eV": -1.06}, "film": {"formula": "Mg2Sn", "space_group": "Fm-3m", "lattice_lengths_A": [6.737, 6.737, 6.737], "face": "(111)", "cells_in_the_ending": 1, "outer_planes_before_relaxing": "Mg, Sn at 1.0 Å, Mg at 1.9 Å", "on_the_relaxed_bare_face": "each element's outermost atom lies at a depth of 0.0 Å for Mg and 0.7 Å for Sn", "note": "The lattice lengths are the unstrained crystal's, and the bare levels the strained film's.", "hse06_gap_eV": 0.04, "r2scan_rvv10_gap_without_spin_orbit_coupling_eV": 0.2, "spin_orbit_coupling_included": true, "bare_ionisation_energy_eV": 2.97, "bare_electron_affinity_eV": 2.93}, "fit": "3 cells of Mg₂Sn(111) on 4 of RbHoS₂(0001), with [11-2] along [1-210], in 56.1 Å² and 102 atoms; the film is strained by −2.5% and −2.5% in the plane and +1.3% along its normal", "values": {"valence_offset_eV": 0.11, "conduction_offset_eV": -3.0, "work_of_separation_J_per_m2": 0.18, "shortest_distance_across_A": 3.73, "interface_dipole_eV": 0.99, "alignment": "between types I and II, as the two valence edges are nearly level"}, "standard_errors": {"valence_offset_eV": 0.2, "conduction_offset_eV": 0.2, "interface_dipole_eV": 0.2}, "definitions": {"valence_offset_eV": "The film's valence edge less the substrate's.", "conduction_offset_eV": "The film's conduction edge less the substrate's.", "work_of_separation_J_per_m2": "The energy to part the interface into two relaxed slabs, with the film still strained.", "shortest_distance_across_A": "The shortest distance between an atom of the substrate and one of the film.", "interface_dipole_eV": "How far joining raises the film's levels against the substrate's, from where a common vacuum level puts them.", "standard_errors": "Rough allowances for tied endings, a field in a slab, charge in r²SCAN's bands or a semimetal's gap on the k-mesh. They aren't statistical, and leave out the method's own error."}, "search": ["the learned potential PET-MAD, with D3's dispersion, relaxed 32 placings, and has a work of separation of 0.20 J/m² for this one", "RbHoS₂(0001) is made neutral by a partly filled outer plane, and ends, before relaxing and in 2 cells of its face, in Rb, S₂ at 2.3 Å", "Mg₂Sn ends, before relaxing and in one cell of its face, in Mg, Sn at 1.0 Å, Mg at 1.9 Å", "the potential has no spin, and was given Y in place of Ho"], "other_endings": [], "bonding": "shortest distance across 3.73 Å (Mg–Rb, the film's atom first); contacts within 1.17 times their covalent radii and 0.7 Å of both atoms' shortest: Mg–Rb 7.1 per nm² at 3.73–4.10 Å, Sn–Rb 3.6 per nm² at 3.84–4.13 Å", "structure": {"cell_A": [[-8.045, 0.0, 0.0], [4.022, -6.967, 0.0], [0.0, 0.0, 60.48]], "symbols": "Rb S S Ho Ho S S Rb Rb S S Ho Ho S S Rb Rb S S Ho Ho S S Rb Rb S S Ho Ho S S Rb Rb S S Ho Ho S S Rb Rb S S Ho Ho S S Rb Mg Sn Mg Mg Sn Mg Mg Sn Mg Mg Sn Mg Mg Sn Mg Mg Sn Mg Mg Sn Mg Mg Sn Mg Mg Sn Mg Mg Sn Mg Mg Sn Mg Mg Sn Mg Mg Sn Mg Mg Sn Mg Mg Sn Mg Mg Sn Mg Mg Sn Mg Mg Sn Mg", "substrate_atoms": 48, "positions_from_the_learned_potential_A": [[-2.04, -3.5, 7.03], [-4.02, -4.64, 9.11], [-2.02, -1.16, 9.09], [0.01, -2.32, 10.56], [-4.04, -2.33, 10.59], [-2.0, -3.47, 12.07], [-0.02, -0.01, 12.07], [-2.01, -1.16, 14.38], [-4.02, -4.64, 14.38], [-4.02, -2.32, 16.72], [-0.0, -2.32, 16.72], [0.0, -0.0, 18.18], [-2.01, -3.48, 18.18], [-2.01, -1.16, 19.65], [-4.02, -4.64, 19.65], [-0.0, -2.32, 21.99], [-4.02, -2.32, 21.99], [-2.02, -3.49, 24.26], [-4.01, -6.96, 24.25], [-4.05, -4.66, 25.8], [-1.99, -1.16, 25.76], [0.01, -2.32, 27.22], [-4.02, -2.33, 27.25], [-1.94, -3.46, 29.34], [-4.05, -0.01, 7.03], [-6.03, -1.16, 9.11], [-0.01, -4.65, 9.09], [2.02, -5.8, 10.56], [-2.03, -5.82, 10.59], [0.01, -6.96, 12.07], [2.0, -3.49, 12.07], [-0.0, -4.64, 14.38], [-6.03, -1.16, 14.38], [-2.01, -5.81, 16.72], [2.01, -5.81, 16.72], [2.01, -3.48, 18.18], [-4.02, -0.0, 18.18], [-0.0, -4.64, 19.65], [-6.03, -1.16, 19.65], [2.01, -5.81, 21.99], [-2.01, -5.81, 21.99], [-4.03, -0.01, 24.26], [-6.02, -3.48, 24.25], [-6.05, -1.17, 25.79], [0.02, -4.64, 25.76], [2.01, -5.82, 27.24], [-2.02, -5.79, 27.21], [-0.06, -6.96, 29.28], [0.95, -2.77, 53.45], [-4.41, -2.77, 52.72], [-5.75, -0.45, 51.62], [-4.41, -2.77, 49.74], [-5.75, -0.45, 48.72], [0.95, -2.77, 47.72], [-5.75, -0.45, 45.78], [0.95, -2.77, 44.78], [-4.41, -2.77, 43.78], [0.95, -2.77, 41.84], [-4.41, -2.77, 40.84], [-5.75, -0.45, 39.84], [-4.41, -2.77, 37.9], [-5.75, -0.45, 36.9], [0.95, -2.78, 35.86], [-5.81, -0.47, 34.03], [0.91, -2.72, 32.85], [-4.46, -2.78, 32.28], [-3.07, -5.09, 53.45], [-0.39, -5.1, 52.72], [-1.73, -2.77, 51.62], [-0.39, -5.09, 49.74], [-1.73, -2.77, 48.72], [-3.07, -5.09, 47.72], [-1.73, -2.77, 45.78], [-3.07, -5.09, 44.78], [-0.39, -5.09, 43.78], [-3.07, -5.09, 41.84], [-0.39, -5.09, 40.84], [-1.73, -2.77, 39.84], [-0.39, -5.09, 37.9], [-1.73, -2.77, 36.9], [-3.05, -5.09, 35.87], [-1.74, -2.71, 34.04], [-3.08, -5.1, 32.85], [-0.37, -5.09, 32.6], [-3.07, -0.45, 53.45], [-0.39, -0.45, 52.72], [2.3, -5.09, 51.62], [-0.39, -0.45, 49.74], [2.29, -5.09, 48.72], [-3.07, -0.45, 47.72], [2.29, -5.09, 45.78], [-3.07, -0.45, 44.78], [-0.39, -0.45, 43.78], [-3.07, -0.45, 41.84], [-0.39, -0.45, 40.84], [2.29, -5.09, 39.84], [-0.39, -0.45, 37.9], [2.29, -5.09, 36.9], [-3.08, -0.44, 35.87], [2.35, -5.11, 34.03], [-3.03, -0.47, 32.87], [-0.37, -0.39, 31.92]], "relaxed_positions_A": [[-2.04, -3.5, 7.03], [-4.02, -4.64, 9.11], [-2.02, -1.16, 9.09], [0.01, -2.32, 10.56], [-4.04, -2.33, 10.59], [-2.0, -3.47, 12.07], [-0.02, -0.01, 12.07], [-2.01, -1.16, 14.38], [-4.02, -4.64, 14.38], [-4.02, -2.32, 16.72], [0.0, -2.32, 16.72], [0.0, 0.0, 18.18], [-2.01, -3.48, 18.18], [-2.01, -1.16, 19.65], [-4.02, -4.64, 19.65], [0.0, -2.32, 21.99], [-4.02, -2.32, 21.99], [-2.02, -3.48, 24.32], [-4.01, -6.96, 24.32], [-4.05, -4.65, 25.8], [-1.99, -1.14, 25.78], [0.01, -2.3, 27.24], [-4.02, -2.32, 27.26], [-1.96, -3.46, 29.28], [-4.05, -0.01, 7.03], [-6.03, -1.16, 9.11], [-0.01, -4.65, 9.09], [2.02, -5.8, 10.56], [-2.03, -5.82, 10.59], [0.01, -6.96, 12.07], [2.0, -3.49, 12.07], [0.0, -4.64, 14.38], [-6.03, -1.16, 14.38], [-2.01, -5.81, 16.72], [2.01, -5.81, 16.72], [2.01, -3.48, 18.18], [-4.02, 0.0, 18.18], [0.0, -4.64, 19.65], [-6.03, -1.16, 19.65], [2.01, -5.81, 21.99], [-2.01, -5.81, 21.99], [-4.03, 0.0, 24.32], [-6.02, -3.47, 24.32], [-6.05, -1.16, 25.79], [0.02, -4.62, 25.77], [2.01, -5.8, 27.25], [-2.02, -5.79, 27.23], [-0.04, -6.96, 29.23], [0.95, -2.79, 53.47], [-4.41, -2.79, 52.74], [-5.75, -0.47, 51.64], [-4.41, -2.79, 49.77], [-5.75, -0.46, 48.74], [0.95, -2.79, 47.74], [-5.76, -0.46, 45.8], [0.95, -2.79, 44.8], [-4.41, -2.79, 43.8], [0.95, -2.79, 41.87], [-4.41, -2.79, 40.86], [-5.75, -0.46, 39.86], [-4.42, -2.79, 37.93], [-5.75, -0.46, 36.92], [0.95, -2.78, 35.9], [-5.79, -0.48, 34.02], [0.92, -2.75, 32.92], [-4.47, -2.8, 32.18], [-3.07, -5.11, 53.47], [-0.39, -5.11, 52.74], [-1.73, -2.79, 51.64], [-0.39, -5.11, 49.77], [-1.73, -2.79, 48.74], [-3.07, -5.11, 47.74], [-1.73, -2.79, 45.8], [-3.07, -5.11, 44.8], [-0.39, -5.11, 43.8], [-3.08, -5.11, 41.87], [-0.39, -5.11, 40.86], [-1.73, -2.79, 39.86], [-0.39, -5.11, 37.93], [-1.73, -2.79, 36.92], [-3.07, -5.1, 35.9], [-1.74, -2.75, 34.02], [-3.08, -5.1, 32.89], [-0.37, -5.1, 32.45], [-3.07, -0.47, 53.47], [-0.39, -0.47, 52.74], [2.29, -5.11, 51.64], [-0.39, -0.46, 49.77], [2.29, -5.11, 48.74], [-3.07, -0.46, 47.74], [2.29, -5.11, 45.8], [-3.07, -0.46, 44.8], [-0.39, -0.46, 43.8], [-3.08, -0.46, 41.87], [-0.39, -0.46, 40.86], [2.29, -5.11, 39.86], [-0.39, -0.46, 37.93], [2.29, -5.11, 36.92], [-3.07, -0.46, 35.9], [2.32, -5.12, 34.01], [-3.05, -0.49, 32.9], [-0.38, -0.43, 31.97]], "largest_force_eV_per_A": 0.02}, "notes_on_the_results": {"warnings": ["Alone, the slab of RbHoS₂ has states deep in its gap, as a face that isn't fully reconstructed does. Its bare levels, the dipole and the work may therefore be far from a real surface's, and so may the line-up where the crystals hardly bond.", "r²SCAN all but closes Mg₂Sn's gap, so its edges are less sure.", "In r²SCAN's narrower gaps the two crystals' bands overlap, so charge that passes between them may make the offsets too small."]}, "run_times": ["structure search with the learned potential PET-MAD and D3 (102 atoms): 108 s on 16 vCPUs (Intel Xeon).", "r²SCAN+rVV10 potentials and edges of a bulk crystal in our DFT code, 2 runs (3 to 4 atoms): 4 to 5 s each on 16 vCPUs (AMD EPYC).", "HSE06 band edges of a bulk crystal in our DFT code (4 atoms): 28 s on 16 vCPUs (Intel Xeon).", "HSE06 band edges of a bulk crystal in our DFT code (3 atoms): 6 s on 16 vCPUs (AMD EPYC).", "r²SCAN+rVV10 relaxation of a slab in our DFT code, 3 runs (48 to 102 atoms): 31 to 314 s each on 16 vCPUs (AMD EPYC, Intel Xeon).", "r²SCAN+rVV10 single point of a slab in our DFT code, 3 runs (48 to 102 atoms): 25 to 236 s each on 16 vCPUs (AMD EPYC, Intel Xeon)."]}